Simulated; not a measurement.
{"subject": "Diffusion of P along the (11-21)[1-100] symmetric tilt boundary of Ru (hcp)", "series": ["Solutes and the host's own atoms diffusing along the (11-21)[1-100] symmetric tilt boundary of Ru (hcp), in which the moving element changes", "Diffusion of P along grain boundaries of Ru (hcp), in which the boundary changes", "Diffusion of P along the (11-21)[1-100] symmetric tilt boundary of metals, in which the host changes"], "method": "Plane-wave PAW r²SCAN, at a cutoff of 450 eV, with no spin–orbit coupling, zero-point energy, tunnelling or entropy. The periodic cell has 160 sites and one defect, 9.4 Å from its images. Its size is fixed, as are the atoms at its second boundary, 12.9 Å away. The perfect crystal's cell has 96 sites, and meshes that are about as dense. A learned potential proposed the defect's forms and the hops between them, some of several atoms at once, within about 4.5 Å of the boundary. An optimiser of ours then relaxed on r²SCAN's forces the forms that might be lowest, and the forms and saddles of the lowest routes, aiming at 0.03 eV/Å, on 5 k-points and with a Gaussian smearing of 0.25 eV. Those runs had no spin. It passed by those of the host's hops that the potential, corrected by the case's DFT results, put about 0.3 eV or more under their route's top. Hops in which atoms pass from site to site in a ring round the cell were left out. Each relaxed hop was traced from end to end, in steps that move no atom by more than about 1 Å, so a short one may have no points but its ends and its top. No frequencies were calculated. Each energy is a single point on 29 k-points, with a search for lower electronic states, extrapolated from a smearing of 0.15 eV. There the program solves a few k-points and interpolates to the rest, and the search's trials take a coarser mesh. The other methods are such single points on r²SCAN's deciding structures, on 29 k-points, scaled to their own volume of Ru: PBEsol (360 eV, lengths × 0.9954) and RPBE (360 eV, lengths × 1.0116). Lengths, charges and moments are r²SCAN's. A route is a chain of hops that carries P on without end, at least partly along the named direction, and its migration barrier is its highest point over that defect's lowest form. A guest and its vacancy or extra atom travel together, within about half the cell's width, so routes on which they part are left out. Each activation energy counts from the lowest state in its own cell, so where the boundary binds the mover it can have a higher one than the crystal and still carry more. An activation energy adds the cost of forming that defect from the lowest state of P in the same cell, with the host's atoms taken from or given to the perfect crystal.", "known_errors": "In random cases without a gap, a second search, twice as hard and on another potential, changed the easiest direction's value by 0.03 eV on average (2% of the mean value), and by over 0.1 eV in 4 of 32, and the other direction's by 0.02 eV on average (1% of the mean value), and by over 0.1 eV in 3 of 32. In tests, mostly of metals' grain boundaries, a new search in a cell of about twice the area changed the easiest direction's value by 0.15 eV on average (8% of the mean value), and by over 0.1 eV in 7 of 12, and the other direction's by 0.13 eV on average (6% of the mean value), and by over 0.1 eV in 3 of 11. One ordered boundary or interface at 0 K isn't a real one, which is more disordered and has many routes.", "lab_check": "This sort missed its lab check, of activation energies in metals. Differences between guests in one metal were off by 0.41 eV, or 148% of their measured size. Differences between metals' self-diffusion were off by 0.50 eV, or 54% of their measured size. Most guests' measurements are of the triple product, which includes segregation, and were compared with the route's top over the guest in the perfect crystal. The median of three of our higher-energy boundaries stood for a polycrystal. Each was taken in its easiest direction, though a real polycrystal needs the harder ones too.", "clean_boundary": {"method": "r²SCAN", "crystal": "hcp", "disorientation_deg": 35.21, "energy_J_m2": 0.995, "excess_volume_A": 0.05, "work_of_separation_J_m2": 6.13, "roomiest_hole_radius_A": 1.89, "roomiest_hole_radius_in_the_bulk_A": 1.89, "repeat_in_coincidence_cells": 1, "found_by": "A search of 2,897 trials on interatomic potentials, ranked by the learned PET-MAD, varied the grains' slide, the boundary's number of atoms and its repeat, at the crystal's composition. r²SCAN relaxed the lowest candidates, and this is the lowest of those that ended soundly, or the simplest that ties with it."}, "in_the_perfect_crystal": [{"defect": "P on a site", "searched": {"PET-MAD": {"starts": 5, "forms": 1}, "r²SCAN": {"forms": 1}}, "forms": [{"form": "A", "P": {"neighbours_A": {"Ru": [2.63, 2.63, 2.63, 2.63, 2.63, 2.64, 2.71, 2.72, 2.72, 2.72, 2.73, 2.73]}, "next_atom_beyond_those_A": 3.78, "Voronoi_volume_A3": 13.5, "from_the_nearest_Ru_site_A": 0.01, "Bader_charge_e": -0.37}, "over_the_lowest_form_eV": {"r²SCAN": 0.0}}], "lowest_form_over_the_lowest_state_of_P_here_eV": {"r²SCAN": 0.0, "PBEsol": 0.0, "RPBE": 0.0}}, {"defect": "P in place of Ru, with one Ru vacancy", "searched": {"PET-MAD": {"starts": 40, "forms": 12, "paths": 40}, "r²SCAN": {"forms": 3, "paths": 2, "further_tops_looked_at": 1}}, "forms": [{"form": "A", "P": {"neighbours_A": {"Ru": [2.57, 2.57, 2.58, 2.58, 2.66, 2.69, 2.69, 2.72, 2.72, 2.81, 2.81]}, "next_atom_beyond_those_A": 3.72, "Voronoi_volume_A3": 14.6, "from_the_nearest_Ru_site_A": 0.11, "Bader_charge_e": -0.38}, "emptiest_Ru_site_before_it_was_emptied": {"neighbours_A": {"Ru": [2.64, 2.64, 2.64, 2.64, 2.64, 2.64, 2.7, 2.7, 2.7, 2.7, 2.7, 2.7]}, "next_atom_beyond_those_A": 3.78, "Voronoi_volume_A3": 13.5}, "nearest_atom_to_that_site_now_A": 2.54, "P_to_that_A": 2.54, "over_the_lowest_form_eV": {"r²SCAN": 0.0}}, {"form": "B", "P": {"neighbours_A": {"Ru": [2.31, 2.32, 2.32, 2.32]}, "next_atom_beyond_those_A": 3.02, "Voronoi_volume_A3": 16.4, "from_the_nearest_Ru_site_A": 1.31, "Bader_charge_e": -0.11}, "emptiest_Ru_site_before_it_was_emptied": {"neighbours_A": {"Ru": [2.64, 2.64, 2.64, 2.64, 2.64, 2.64, 2.7, 2.7, 2.7, 2.7, 2.7, 2.7]}, "next_atom_beyond_those_A": 3.78, "Voronoi_volume_A3": 13.5}, "nearest_atom_to_that_site_now_A": 1.33, "P_to_that_A": 1.33, "over_the_lowest_form_eV": {"r²SCAN": 0.08}}, {"form": "C", "P": {"neighbours_A": {"Ru": [2.57, 2.58, 2.59, 2.59, 2.59, 2.6, 2.69, 2.7, 2.75, 2.85, 2.86]}, "next_atom_beyond_those_A": 3.66, "Voronoi_volume_A3": 14.4, "from_the_nearest_Ru_site_A": 0.16, "Bader_charge_e": -0.39}, "emptiest_Ru_site_before_it_was_emptied": {"neighbours_A": {"Ru": [2.64, 2.64, 2.64, 2.64, 2.64, 2.64, 2.7, 2.7, 2.7, 2.7, 2.7, 2.7]}, "next_atom_beyond_those_A": 3.78, "Voronoi_volume_A3": 13.5}, "nearest_atom_to_that_site_now_A": 2.61, "P_to_that_A": 2.71, "over_the_lowest_form_eV": {"r²SCAN": 0.09}}], "lowest_form_over_the_lowest_state_of_P_here_eV": {"r²SCAN": 2.3, "PBEsol": 2.54, "RPBE": 2.17}, "main_hops": [{"hop": 1, "between_forms": ["A", "B"], "atoms_that_move_A": [["P", 1.21]], "P_at_the_top": {"neighbours_A": {"Ru": [2.35, 2.35, 2.35, 2.35]}, "next_atom_beyond_those_A": 2.86, "Voronoi_volume_A3": 16.2, "Bader_charge_e": -0.17}, "top_over_its_two_ends_eV": {"r²SCAN": [0.1, 0.02]}, "top_over_the_lowest_form_eV": {"r²SCAN": 0.1}}, {"hop": 2, "between_forms": ["A", "C"], "atoms_that_move_A": [["Ru", 2.57]], "Ru_at_the_top": {"neighbours_A": {"P": [2.25], "Ru": [2.42, 2.54, 2.72, 2.74, 2.82]}, "next_atom_beyond_those_A": 2.93, "Voronoi_volume_A3": 17.3, "Bader_charge_e": 0.05}, "top_over_its_two_ends_eV": {"r²SCAN": [1.32, 1.23]}, "top_over_the_lowest_form_eV": {"r²SCAN": 1.32}}], "lowest_route_in_any_direction": {"hops_in_a_repeat": 8, "repeat_A": 4.26, "highest_hop": 2, "migration_barrier_eV": {"r²SCAN": 1.32, "PBEsol": 1.42, "RPBE": 1.18}}}, {"defect": "P as an interstitial, or on a site beside an interstitial Ru atom", "searched": {"PET-MAD": {"starts": 87, "forms": 15, "paths": 246}, "r²SCAN": {"forms": 2, "paths": 1, "further_tops_looked_at": 11}}, "forms": [{"form": "A", "P": {"neighbours_A": {"Ru": [2.13, 2.13, 2.13, 2.13, 2.13, 2.13]}, "next_atom_beyond_those_A": 3.34, "Voronoi_volume_A3": 9.7, "from_the_nearest_Ru_site_A": 1.89, "Bader_charge_e": 0.13}, "over_the_lowest_form_eV": {"r²SCAN": 0.0}}], "lowest_form_over_the_lowest_state_of_P_here_eV": {"r²SCAN": 3.06, "PBEsol": 3.37, "RPBE": 2.77}, "main_hops": [{"hop": 1, "between_forms": ["A", "A"], "atoms_that_move_A": [["P", 2.71]], "P_at_the_top": {"neighbours_A": {"Ru": [2.04, 2.07, 2.07, 2.17]}, "next_atom_beyond_those_A": 2.85, "Voronoi_volume_A3": 11.5, "Bader_charge_e": 0.52}}], "lowest_route_in_any_direction": {"hops_in_a_repeat": 1, "repeat_A": 2.7, "highest_hop": 1}}], "at_the_boundary": [{"defect": "P on a site", "searched": {"PET-MAD": {"starts": 23, "forms": 7}, "r²SCAN": {"forms": 3}}, "forms": [{"form": "A", "P": {"height_A": 0.87, "neighbours_A": {"Ru": [2.42, 2.43, 2.46, 2.5, 2.53, 2.59, 2.6, 2.79, 2.84, 2.86]}, "next_atom_beyond_those_A": 3.09, "Voronoi_volume_A3": 13.1, "from_the_nearest_Ru_site_A": 0.18, "Bader_charge_e": -0.28}, "over_the_lowest_form_eV": {"r²SCAN": 0.0}}], "lowest_form_over_the_lowest_state_of_P_here_eV": {"r²SCAN": 0.0, "PBEsol": 0.0, "RPBE": 0.0}}, {"defect": "P in place of Ru, with one Ru vacancy", "searched": {"PET-MAD": {"starts": 267, "forms": 240, "paths": 786}, "r²SCAN": {"forms": 23, "paths": 20, "further_tops_looked_at": 13}}, "forms": [{"form": "A", "P": {"height_A": 0.36, "neighbours_A": {"Ru": [2.37, 2.37, 2.4, 2.41, 2.48, 2.69, 2.73, 2.86, 3.01, 3.06]}, "next_atom_beyond_those_A": 3.4, "Voronoi_volume_A3": 14.0, "from_the_nearest_Ru_site_A": 0.53, "Bader_charge_e": -0.28}, "emptiest_Ru_site_before_it_was_emptied": {"height_A": 0.72, "neighbours_A": {"Ru": [2.52, 2.57, 2.61, 2.64, 2.65, 2.65, 2.66, 2.67, 2.7, 2.72, 2.99, 3.11]}, "next_atom_beyond_those_A": 3.41, "Voronoi_volume_A3": 13.7}, "nearest_atom_to_that_site_now_A": 2.31, "P_to_that_A": 2.48, "over_the_lowest_form_eV": {"r²SCAN": 0.0}}, {"form": "B", "P": {"height_A": 0.31, "neighbours_A": {"Ru": [2.39, 2.43, 2.44, 2.44, 2.47, 2.56, 2.64, 2.82]}, "next_atom_beyond_those_A": 3.05, "Voronoi_volume_A3": 13.9, "from_the_nearest_Ru_site_A": 0.39, "Bader_charge_e": -0.31}, "emptiest_Ru_site_before_it_was_emptied": {"height_A": 1.34, "neighbours_A": {"Ru": [2.57, 2.58, 2.58, 2.63, 2.67, 2.67, 2.68, 2.69, 2.69, 2.7, 2.85, 3.11]}, "next_atom_beyond_those_A": 3.41, "Voronoi_volume_A3": 13.7}, "nearest_atom_to_that_site_now_A": 2.35, "P_to_that_A": 2.51, "over_the_lowest_form_eV": {"r²SCAN": 0.06}}, {"form": "C", "P": {"height_A": 0.47, "neighbours_A": {"Ru": [2.4, 2.45, 2.46, 2.5, 2.6, 2.66, 2.72, 2.75]}, "next_atom_beyond_those_A": 3.1, "Voronoi_volume_A3": 15.1, "from_the_nearest_Ru_site_A": 0.62, "Bader_charge_e": -0.3}, "emptiest_Ru_site_before_it_was_emptied": {"height_A": 1.34, "neighbours_A": {"Ru": [2.57, 2.58, 2.58, 2.63, 2.67, 2.67, 2.68, 2.69, 2.69, 2.7, 2.85, 3.11]}, "next_atom_beyond_those_A": 3.41, "Voronoi_volume_A3": 13.7}, "nearest_atom_to_that_site_now_A": 2.12, "P_to_that_A": 2.12, "over_the_lowest_form_eV": {"r²SCAN": 0.28}}, {"form": "D", "P": {"height_A": 0.73, "neighbours_A": {"Ru": [2.38, 2.4, 2.47, 2.5, 2.64, 2.64, 2.68, 2.7, 2.77, 2.87, 2.96]}, "next_atom_beyond_those_A": 3.47, "Voronoi_volume_A3": 13.2, "from_the_nearest_Ru_site_A": 0.15, "Bader_charge_e": -0.31}, "emptiest_Ru_site_before_it_was_emptied": {"height_A": 1.34, "neighbours_A": {"Ru": [2.57, 2.58, 2.58, 2.63, 2.67, 2.67, 2.68, 2.69, 2.69, 2.7, 2.85, 3.11]}, "next_atom_beyond_those_A": 3.41, "Voronoi_volume_A3": 13.7}, "nearest_atom_to_that_site_now_A": 2.43, "P_to_that_A": 3.07, "over_the_lowest_form_eV": {"r²SCAN": 0.46}}, {"form": "E", "P": {"height_A": 0.83, "neighbours_A": {"Ru": [2.39, 2.43, 2.47, 2.5, 2.54, 2.56, 2.63, 2.81, 2.82, 2.84]}, "next_atom_beyond_those_A": 3.05, "Voronoi_volume_A3": 13.1, "from_the_nearest_Ru_site_A": 0.17, "Bader_charge_e": -0.3}, "emptiest_Ru_site_before_it_was_emptied": {"height_A": 1.34, "neighbours_A": {"Ru": [2.57, 2.58, 2.58, 2.63, 2.67, 2.67, 2.68, 2.69, 2.69, 2.7, 2.85, 3.11]}, "next_atom_beyond_those_A": 3.41, "Voronoi_volume_A3": 13.7}, "nearest_atom_to_that_site_now_A": 2.33, "P_to_that_A": 3.43, "over_the_lowest_form_eV": {"r²SCAN": 0.53}}, {"form": "F", "P": {"height_A": 1.41, "neighbours_A": {"Ru": [2.4, 2.4, 2.47, 2.5, 2.64, 2.65, 2.67, 2.72, 2.77, 2.81, 3.01]}, "next_atom_beyond_those_A": 3.31, "Voronoi_volume_A3": 13.1, "from_the_nearest_Ru_site_A": 0.17, "Bader_charge_e": -0.31}, "emptiest_Ru_site_before_it_was_emptied": {"height_A": 0.72, "neighbours_A": {"Ru": [2.52, 2.57, 2.61, 2.64, 2.65, 2.65, 2.66, 2.67, 2.7, 2.72, 2.99, 3.11]}, "next_atom_beyond_those_A": 3.41, "Voronoi_volume_A3": 13.7}, "nearest_atom_to_that_site_now_A": 2.46, "P_to_that_A": 3.34, "over_the_lowest_form_eV": {"r²SCAN": 0.54}}, {"form": "G", "P": {"height_A": 0.07, "neighbours_A": {"Ru": [2.44, 2.44, 2.47, 2.58, 2.61, 2.72, 2.73, 2.73, 2.84, 3.01, 3.11]}, "next_atom_beyond_those_A": 3.52, "Voronoi_volume_A3": 14.6, "from_the_nearest_Ru_site_A": 0.2, "Bader_charge_e": -0.34}, "emptiest_Ru_site_before_it_was_emptied": {"height_A": 1.34, "neighbours_A": {"Ru": [2.57, 2.58, 2.58, 2.63, 2.67, 2.67, 2.68, 2.69, 2.69, 2.7, 2.85, 3.11]}, "next_atom_beyond_those_A": 3.41, "Voronoi_volume_A3": 13.7}, "nearest_atom_to_that_site_now_A": 2.4, "P_to_that_A": 2.51, "over_the_lowest_form_eV": {"r²SCAN": 0.7}}, {"form": "H", "P": {"height_A": 0.47, "neighbours_A": {"Ru": [2.35, 2.41, 2.45, 2.47, 2.47, 2.51, 2.64]}, "next_atom_beyond_those_A": 2.99, "Voronoi_volume_A3": 14.4, "from_the_nearest_Ru_site_A": 0.57, "Bader_charge_e": -0.29}, "emptiest_Ru_site_before_it_was_emptied": {"height_A": 2.61, "neighbours_A": {"Ru": [2.62, 2.62, 2.64, 2.64, 2.65, 2.66, 2.67, 2.69, 2.7, 2.71, 2.72, 2.73]}, "next_atom_beyond_those_A": 3.72, "Voronoi_volume_A3": 13.4}, "nearest_atom_to_that_site_now_A": 2.28, "P_to_that_A": 2.28, "over_the_lowest_form_eV": {"r²SCAN": 0.85}}, {"form": "I", "P": {"height_A": 2.74, "neighbours_A": {"Ru": [2.55, 2.56, 2.57, 2.59, 2.61, 2.62, 2.64, 2.69, 2.69, 2.8, 2.83]}, "next_atom_beyond_those_A": 3.66, "Voronoi_volume_A3": 14.0, "from_the_nearest_Ru_site_A": 0.15, "Bader_charge_e": -0.39}, "emptiest_Ru_site_before_it_was_emptied": {"height_A": 0.0, "neighbours_A": {"Ru": [2.58, 2.58, 2.61, 2.61, 2.65, 2.65, 2.71, 2.71, 2.78, 2.78, 2.85, 2.85]}, "next_atom_beyond_those_A": 3.63, "Voronoi_volume_A3": 13.7}, "nearest_atom_to_that_site_now_A": 2.41, "P_to_that_A": 2.85, "over_the_lowest_form_eV": {"r²SCAN": 1.24}}], "lowest_form_over_the_lowest_state_of_P_here_eV": {"r²SCAN": 1.45, "PBEsol": 1.69, "RPBE": 1.4}, "main_hops": [{"hop": 1, "between_forms": ["I", "H"], "atoms_that_move_A": [["P", 2.42]], "P_at_the_top": {"height_A": 1.98, "neighbours_A": {"Ru": [2.27, 2.42, 2.46, 2.48, 2.58, 2.62]}, "next_atom_beyond_those_A": 2.93, "Voronoi_volume_A3": 15.3, "Bader_charge_e": -0.22}, "top_over_its_two_ends_eV": {"r²SCAN": [0.05, 0.44]}, "top_over_the_lowest_form_eV": {"r²SCAN": 1.29}}, {"hop": 2, "between_forms": ["one that isn't listed", "E"], "atoms_that_move_A": [["Ru", 2.2]], "Ru_at_the_top": {"height_A": 0.93, "neighbours_A": {"Ru": [2.42, 2.51, 2.52, 2.65, 2.7, 2.96]}, "next_atom_beyond_those_A": 3.1, "Voronoi_volume_A3": 17.0, "Bader_charge_e": 0.05}, "top_over_the_lowest_form_eV": {"r²SCAN": 1.4}}, {"hop": 3, "between_forms": ["F", "E"], "atoms_that_move_A": [["P", 3.36]], "P_at_the_top": {"height_A": 0.04, "neighbours_A": {"Ru": [2.16, 2.19, 2.29, 2.29, 2.7, 2.75]}, "next_atom_beyond_those_A": 3.35, "Voronoi_volume_A3": 15.4, "Bader_charge_e": -0.07}, "top_over_its_two_ends_eV": {"r²SCAN": [0.9, 0.91]}, "top_over_the_lowest_form_eV": {"r²SCAN": 1.44}}, {"hop": 4, "between_forms": ["one that isn't listed", "one that isn't listed"], "atoms_that_move_A": [["Ru", 2.31]], "Ru_at_the_top": {"height_A": 1.53, "neighbours_A": {"Ru": [2.48, 2.56, 2.57, 2.6, 2.61]}, "next_atom_beyond_those_A": 3.01, "Voronoi_volume_A3": 16.7, "Bader_charge_e": 0.03}, "top_over_the_lowest_form_eV": {"r²SCAN": 1.46}}, {"hop": 5, "between_forms": ["C", "D"], "atoms_that_move_A": [["Ru", 2.48]], "Ru_at_the_top": {"height_A": 0.21, "neighbours_A": {"P": [2.38], "Ru": [2.48, 2.53, 2.55, 2.76, 2.92, 2.95, 3.03]}, "next_atom_beyond_those_A": 3.13, "Voronoi_volume_A3": 16.7, "Bader_charge_e": 0.07}, "top_over_its_two_ends_eV": {"r²SCAN": [1.23, 1.04]}, "top_over_the_lowest_form_eV": {"r²SCAN": 1.5}}, {"hop": 6, "between_forms": ["G", "H"], "atoms_that_move_A": [["Ru", 2.52]], "Ru_at_the_top": {"height_A": 1.59, "neighbours_A": {"P": [2.22], "Ru": [2.53, 2.58, 2.68, 2.76, 2.78, 2.81, 2.86]}, "next_atom_beyond_those_A": 3.04, "Voronoi_volume_A3": 16.5, "Bader_charge_e": 0.0}, "top_over_its_two_ends_eV": {"r²SCAN": [0.88, 0.73]}, "top_over_the_lowest_form_eV": {"r²SCAN": 1.58}}], "lowest_route_along_[1-100]": {"hops_in_a_repeat": 17, "repeat_A": {"[1-100]": 4.68, "[11-2-6]": 0.0}, "highest_hop": 5, "migration_barrier_eV": {"r²SCAN": 1.5, "PBEsol": 1.5, "RPBE": 1.38}}, "lowest_route_along_[11-2-6]": {"hops_in_a_repeat": 14, "repeat_A": {"[1-100]": 2.34, "[11-2-6]": 4.47}, "highest_hop": 6, "migration_barrier_eV": {"r²SCAN": 1.58, "PBEsol": 1.66, "RPBE": 1.44}}}, {"defect": "P as an interstitial, or on a site beside an interstitial Ru atom", "searched": {"PET-MAD": {"starts": 161, "forms": 39, "paths": 835}, "r²SCAN": {"forms": 7, "paths": 5, "further_tops_looked_at": 24}}, "forms": [{"form": "A", "P": {"height_A": 0.38, "neighbours_A": {"Ru": [2.07, 2.12, 2.15, 2.24, 2.32, 2.45]}, "next_atom_beyond_those_A": 2.72, "Voronoi_volume_A3": 10.5, "from_the_nearest_Ru_site_A": 1.58, "Bader_charge_e": 0.07}, "over_the_lowest_form_eV": {"r²SCAN": 0.0}}, {"form": "B", "P": {"height_A": 1.09, "neighbours_A": {"Ru": [2.09, 2.12, 2.19, 2.26, 2.28, 2.47, 2.63]}, "next_atom_beyond_those_A": 2.95, "Voronoi_volume_A3": 10.6, "from_the_nearest_Ru_site_A": 1.39, "Bader_charge_e": 0.04}, "host_atoms_well_off_their_sites": 1, "over_the_lowest_form_eV": {"r²SCAN": 0.09}}, {"form": "C", "P": {"height_A": 1.77, "neighbours_A": {"Ru": [2.1, 2.12, 2.23, 2.26, 2.27, 2.47, 2.54]}, "next_atom_beyond_those_A": 2.94, "Voronoi_volume_A3": 10.6, "from_the_nearest_Ru_site_A": 1.25, "Bader_charge_e": 0.01}, "host_atoms_well_off_their_sites": 1, "over_the_lowest_form_eV": {"r²SCAN": 0.59}}, {"form": "D", "P": {"height_A": 2.1, "neighbours_A": {"Ru": [2.08, 2.12, 2.22, 2.23, 2.23]}, "next_atom_beyond_those_A": 2.65, "Voronoi_volume_A3": 11.0, "from_the_nearest_Ru_site_A": 1.17, "Bader_charge_e": 0.12}, "host_atoms_well_off_their_sites": 1, "over_the_lowest_form_eV": {"r²SCAN": 0.6}}, {"form": "E", "P": {"height_A": 1.59, "neighbours_A": {"Ru": [2.1, 2.12, 2.12, 2.3, 2.42, 2.48, 2.49]}, "next_atom_beyond_those_A": 3.1, "Voronoi_volume_A3": 10.9, "from_the_nearest_Ru_site_A": 1.48, "Bader_charge_e": 0.05}, "over_the_lowest_form_eV": {"r²SCAN": 0.6}}], "lowest_form_over_the_lowest_state_of_P_here_eV": {"r²SCAN": 2.66, "PBEsol": 2.96, "RPBE": 2.44}, "main_hops": [{"hop": 1, "between_forms": ["A", "C"], "atoms_that_move_A": [["P", 2.73], ["Ru", 1.07], ["Ru", 0.81]], "P_at_the_top": {"height_A": 1.22, "neighbours_A": {"Ru": [2.09, 2.14, 2.15, 2.19, 2.42]}, "next_atom_beyond_those_A": 2.75, "Voronoi_volume_A3": 11.5, "Bader_charge_e": 0.18}, "top_over_its_two_ends_eV": {"r²SCAN": [1.0, 0.41]}, "top_over_the_lowest_form_eV": {"r²SCAN": 1.0}}, {"hop": 2, "between_forms": ["C", "E"], "atoms_that_move_A": [["P", 1.41], ["Ru", 1.03], ["Ru", 0.85]], "P_at_the_top": {"height_A": 1.67, "neighbours_A": {"Ru": [2.12, 2.15, 2.15, 2.17, 2.18, 2.26]}, "next_atom_beyond_those_A": 2.98, "Voronoi_volume_A3": 10.3, "Bader_charge_e": 0.07}, "top_over_its_two_ends_eV": {"r²SCAN": [0.43, 0.41]}, "top_over_the_lowest_form_eV": {"r²SCAN": 1.01}}, {"hop": 3, "between_forms": ["E", "D"], "atoms_that_move_A": [["P", 2.77], ["Ru", 1.09], ["Ru", 0.84], ["Ru", 0.81]], "P_at_the_top": {"height_A": 1.71, "neighbours_A": {"Ru": [2.05, 2.08, 2.12]}, "next_atom_beyond_those_A": 2.5, "Voronoi_volume_A3": 10.8, "Bader_charge_e": 0.17}, "top_over_its_two_ends_eV": {"r²SCAN": [0.47, 0.47]}, "top_over_the_lowest_form_eV": {"r²SCAN": 1.07}}, {"hop": 4, "between_forms": ["E", "D"], "atoms_that_move_A": [["P", 2.38], ["Ru", 1.27]], "P_at_the_top": {"height_A": 2.16, "neighbours_A": {"Ru": [2.06, 2.09, 2.27, 2.32, 2.45, 2.47, 2.67]}, "next_atom_beyond_those_A": 2.95, "Voronoi_volume_A3": 11.0, "Bader_charge_e": 0.06}, "top_over_its_two_ends_eV": {"r²SCAN": [0.51, 0.51]}, "top_over_the_lowest_form_eV": {"r²SCAN": 1.11}}], "lowest_route_along_[1-100]": {"hops_in_a_repeat": 3, "repeat_A": {"[1-100]": 4.68, "[11-2-6]": 0.0}, "highest_hop": 2, "migration_barrier_eV": {"r²SCAN": 1.01, "PBEsol": 1.03, "RPBE": 0.92}}, "lowest_route_along_[11-2-6]": {"hops_in_a_repeat": 2, "repeat_A": {"[1-100]": 2.34, "[11-2-6]": 4.47}, "highest_hop": 4, "migration_barrier_eV": {"r²SCAN": 1.11, "PBEsol": 1.16, "RPBE": 1.05}}}], "result": {"in the perfect crystal": {"carried_in_r²SCAN_by": "P in place of Ru, with one Ru vacancy", "activation_energy_eV": {"r²SCAN": 3.62, "PBEsol": 3.96, "RPBE": 3.35}}, "along [1-100]": {"carried_in_r²SCAN_by": "P in place of Ru, with one Ru vacancy", "activation_energy_eV": {"r²SCAN": 2.96, "PBEsol": 3.2, "RPBE": 2.78}}, "along [11-2-6]": {"carried_in_r²SCAN_by": "P in place of Ru, with one Ru vacancy", "activation_energy_eV": {"r²SCAN": 3.03, "PBEsol": 3.35, "RPBE": 2.83}}, "segregation_energy_eV_negative_if_bound": {"r²SCAN": -1.16, "PBEsol": -1.15, "RPBE": -1.1}, "easiest_top_over_the_lowest_state_in_the_perfect_crystal_eV": {"r²SCAN": 1.79, "PBEsol": 2.05, "RPBE": 1.67}, "easiest_direction_less_the_perfect_crystal_eV": {"r²SCAN": -0.66, "PBEsol": -0.76, "RPBE": -0.58}, "agreement": "The methods agree on the sign. In r²SCAN, PBEsol and RPBE the activation energy is lower along the boundary. They span 0.18 eV, or 24% of the largest.", "with_the_segregation_energy_counted": {"about": "That difference plus the segregation energy is the change in the activation energy of the flux of P, while it's dilute and in equilibrium with the perfect crystal. A strongly bound one soon fills its sites, and then gains less.", "easiest_direction_less_the_perfect_crystal_eV": {"r²SCAN": -1.83, "PBEsol": -1.91, "RPBE": -1.68}, "agreement": "The methods agree on the sign. In r²SCAN, PBEsol and RPBE that flux has a lower activation energy along the boundary. They span 0.23 eV, or 12% of the largest."}, "log10_rates": {"about": "The common logarithm of (kT/h) exp(−E/kT), per second, with that activation energy as E. The prefactor is assumed, and entropies and correlation are left out, so it may be off by a few powers of ten.", "at_100_C": {"easiest direction": {"r²SCAN": -27.1, "PBEsol": -30.3, "RPBE": -24.7, "spread": 5.6}, "perfect crystal": {"r²SCAN": -36.0, "PBEsol": -40.6, "RPBE": -32.4, "spread": 8.2}}, "at_400_C": {"easiest direction": {"r²SCAN": -9.0, "PBEsol": -10.8, "RPBE": -7.7, "spread": 3.1}, "perfect crystal": {"r²SCAN": -14.0, "PBEsol": -16.5, "RPBE": -11.9, "spread": 4.6}}}}, "structures": {"of": "P in place of Ru, with one Ru vacancy, at the boundary, relaxed in r²SCAN", "cell_A": [[9.3673, 0.0, 0.0], [-4.6836, 8.9433, 0.0], [0.0, 0.0, 25.8807]], "boundary_at_z_A": 12.94, "symbols": "Ru Ru Ru Ru Ru Ru Ru Ru Ru Ru Ru Ru Ru Ru Ru Ru Ru Ru Ru Ru Ru Ru Ru Ru Ru Ru Ru Ru Ru Ru Ru Ru Ru Ru Ru Ru Ru Ru Ru Ru Ru Ru Ru Ru Ru Ru Ru Ru Ru Ru Ru Ru Ru Ru Ru Ru Ru Ru Ru Ru Ru Ru Ru Ru Ru Ru Ru Ru Ru Ru Ru Ru Ru Ru Ru Ru Ru Ru Ru Ru Ru Ru Ru Ru Ru Ru Ru Ru Ru Ru Ru Ru Ru Ru Ru Ru Ru Ru Ru Ru Ru Ru Ru Ru Ru Ru Ru Ru Ru Ru Ru Ru Ru Ru Ru Ru Ru Ru Ru Ru Ru Ru Ru Ru Ru Ru Ru Ru Ru Ru Ru Ru Ru Ru Ru Ru Ru Ru Ru Ru Ru Ru Ru Ru Ru Ru Ru Ru Ru Ru Ru Ru Ru Ru Ru Ru Ru Ru P", "lowest_form_A": [[2.34, 2.52, 0.0], [1.03, 0.38, 0.72], [0.16, 2.82, 1.34], [3.35, 0.81, 1.94], [1.33, 0.81, 23.94], [-0.16, 2.82, 24.54], [3.65, 0.38, 25.16], [0.0, 6.99, 0.0], [-1.31, 4.85, 0.72], [-2.18, 7.29, 1.34], [1.01, 5.28, 1.94], [-1.01, 5.28, 23.94], [-2.5, 7.29, 24.54], [1.31, 4.85, 25.16], [7.02, 2.52, 0.0], [5.72, 0.38, 0.72], [4.84, 2.82, 1.34], [8.03, 0.81, 1.94], [6.02, 0.81, 23.94], [4.53, 2.82, 24.54], [8.33, 0.38, 25.16], [4.68, 6.99, 0.0], [3.38, 4.85, 0.72], [2.5, 7.29, 1.34], [5.69, 5.28, 1.94], [3.68, 5.28, 23.94], [2.18, 7.29, 24.54], [5.99, 4.85, 25.16], [2.49, 3.23, 2.61], [0.95, 1.21, 3.26], [0.17, 3.66, 3.89], [3.28, 1.63, 4.55], [2.5, 4.08, 5.2], [0.93, 2.05, 5.84], [2.49, 0.02, 6.48], [3.26, 2.46, 7.12], [0.14, 0.42, 7.76], [0.9, 2.88, 8.43], [2.47, 0.84, 9.07], [-1.44, 3.3, 9.69], [0.1, 1.26, 10.35], [0.92, 3.68, 10.99], [2.44, 1.69, 11.61], [0.05, 2.0, 12.97], [2.23, 1.68, 14.22], [-0.9, 3.64, 14.91], [-0.1, 1.21, 15.55], [1.45, 3.24, 16.18], [2.21, 0.79, 16.81], [-0.91, 2.82, 17.48], [-0.14, 0.38, 18.12], [1.42, 2.42, 18.73], [2.2, -0.02, 19.39], [-0.93, 2.01, 20.04], [2.19, 4.05, 20.68], [1.4, 1.61, 21.33], [-0.17, 3.64, 21.99], [3.73, 1.19, 22.62], [2.2, 3.22, 23.27], [0.14, 7.7, 2.61], [-1.39, 5.68, 3.26], [-2.17, 8.14, 3.89], [0.94, 6.1, 4.55], [0.16, 8.55, 5.2], [-1.41, 6.52, 5.84], [0.14, 4.49, 6.48], [0.92, 6.93, 7.12], [-2.21, 4.9, 7.76], [-1.42, 7.34, 8.43], [0.12, 5.31, 9.06], [-3.76, 7.76, 9.7], [-2.26, 5.72, 10.37], [-1.38, 8.14, 11.01], [0.08, 6.12, 11.65], [-3.69, 8.57, 12.19], [-2.35, 6.48, 12.92], [-0.97, 8.56, 13.7], [-0.07, 6.08, 14.27], [-3.31, 8.1, 14.86], [-2.46, 5.68, 15.51], [-0.91, 7.7, 16.17], [-0.12, 5.25, 16.82], [-3.26, 7.29, 17.45], [-2.48, 4.86, 18.1], [-0.93, 6.88, 18.76], [-0.14, 4.45, 19.4], [-3.28, 6.49, 20.03], [-0.16, 8.52, 20.68], [-0.94, 6.08, 21.33], [-2.51, 8.12, 21.99], [1.38, 5.66, 22.63], [-0.15, 7.69, 23.27], [7.17, 3.23, 2.61], [5.64, 1.21, 3.26], [4.85, 3.66, 3.89], [7.97, 1.63, 4.55], [7.18, 4.07, 5.2], [5.61, 2.04, 5.84], [7.17, 0.02, 6.48], [7.94, 2.46, 7.15], [4.82, 0.42, 7.76], [5.59, 2.88, 8.42], [7.16, 0.85, 9.08], [3.25, 3.29, 9.73], [4.79, 1.25, 10.33], [5.48, 3.69, 10.96], [7.09, 1.81, 11.69], [3.22, 4.09, 12.36], [4.68, 1.96, 12.95], [6.25, 4.0, 13.48], [6.93, 1.6, 14.27], [3.8, 3.62, 14.91], [4.59, 1.21, 15.56], [6.12, 3.25, 16.12], [6.89, 0.79, 16.82], [3.78, 2.83, 17.47], [4.55, 0.37, 18.12], [6.1, 2.42, 18.76], [6.88, -0.02, 19.4], [3.75, 2.02, 20.04], [6.87, 4.05, 20.68], [6.08, 1.61, 21.33], [4.51, 3.64, 21.99], [8.41, 1.19, 22.62], [6.88, 3.22, 23.27], [4.83, 7.7, 2.61], [3.3, 5.68, 3.26], [2.51, 8.13, 3.89], [5.63, 6.1, 4.55], [4.84, 8.55, 5.2], [3.28, 6.52, 5.85], [4.82, 4.49, 6.48], [5.61, 6.93, 7.11], [2.47, 4.9, 7.77], [3.25, 7.34, 8.43], [4.8, 5.32, 9.04], [0.92, 7.76, 9.7], [2.43, 5.73, 10.37], [3.3, 8.16, 11.03], [4.77, 6.12, 11.62], [1.01, 8.61, 12.18], [2.3, 6.45, 12.98], [3.72, 8.53, 13.68], [4.59, 6.02, 14.22], [1.38, 8.1, 14.88], [2.23, 5.66, 15.48], [3.76, 7.69, 16.17], [4.56, 5.26, 16.82], [1.43, 7.28, 17.45], [2.21, 4.86, 18.12], [3.75, 6.88, 18.76], [4.54, 4.45, 19.4], [1.4, 6.49, 20.04], [4.53, 8.52, 20.68], [3.74, 6.08, 21.34], [2.17, 8.12, 21.99], [6.07, 5.66, 22.62], [4.54, 7.69, 23.27], [-0.92, 4.17, 12.58]], "top_of_the_easiest_route_A": [[2.34, 2.52, 0.0], [1.03, 0.38, 0.72], [0.16, 2.82, 1.34], [3.35, 0.81, 1.94], [1.33, 0.81, 23.94], [-0.16, 2.82, 24.54], [3.65, 0.38, 25.16], [0.0, 6.99, 0.0], [-1.31, 4.85, 0.72], [-2.18, 7.29, 1.34], [1.01, 5.28, 1.94], [-1.01, 5.28, 23.94], [-2.5, 7.29, 24.54], [1.31, 4.85, 25.16], [7.02, 2.52, 0.0], [5.72, 0.38, 0.72], [4.84, 2.82, 1.34], [8.03, 0.81, 1.94], [6.02, 0.81, 23.94], [4.53, 2.82, 24.54], [8.33, 0.38, 25.16], [4.68, 6.99, 0.0], [3.38, 4.85, 0.72], [2.5, 7.29, 1.34], [5.69, 5.28, 1.94], [3.68, 5.28, 23.94], [2.18, 7.29, 24.54], [5.99, 4.85, 25.16], [2.5, 3.23, 2.61], [0.97, 1.2, 3.25], [0.19, 3.66, 3.89], [3.3, 1.63, 4.55], [2.52, 4.07, 5.2], [0.96, 2.04, 5.85], [2.52, 0.0, 6.48], [3.31, 2.43, 7.12], [0.18, 0.42, 7.77], [0.96, 2.87, 8.42], [2.52, 0.82, 9.09], [-1.38, 3.28, 9.7], [0.15, 1.28, 10.35], [0.91, 3.82, 11.12], [2.46, 1.71, 11.59], [-0.06, 2.03, 12.95], [1.44, 4.05, 13.74], [2.19, 1.6, 14.27], [-0.96, 3.72, 14.82], [-0.16, 1.24, 15.53], [1.4, 3.24, 16.19], [2.17, 0.8, 16.83], [-0.97, 2.84, 17.44], [-0.18, 0.39, 18.11], [1.38, 2.42, 18.76], [2.16, -0.01, 19.4], [-0.96, 2.03, 20.03], [2.16, 4.06, 20.68], [1.38, 1.62, 21.33], [-0.19, 3.65, 21.99], [3.71, 1.2, 22.63], [2.18, 3.22, 23.27], [0.16, 7.7, 2.61], [-1.37, 5.67, 3.26], [-2.15, 8.13, 3.89], [0.96, 6.1, 4.55], [0.18, 8.54, 5.2], [-1.38, 6.51, 5.85], [0.18, 4.49, 6.51], [0.97, 6.92, 7.11], [-2.16, 4.89, 7.77], [-1.38, 7.31, 8.44], [0.19, 5.31, 9.04], [-3.72, 7.78, 9.71], [-2.14, 5.7, 10.41], [-1.32, 8.1, 11.06], [-3.67, 8.64, 12.22], [-2.52, 6.51, 13.04], [-1.0, 8.52, 13.69], [-0.1, 5.97, 13.15], [-3.36, 8.11, 14.9], [-2.52, 5.69, 15.53], [-0.96, 7.72, 16.17], [-0.18, 5.28, 16.82], [-3.32, 7.31, 17.47], [-2.53, 4.86, 18.12], [-0.98, 6.9, 18.77], [-0.18, 4.46, 19.37], [-3.31, 6.49, 20.04], [-0.18, 8.53, 20.68], [-0.96, 6.08, 21.33], [-2.53, 8.12, 21.99], [1.37, 5.67, 22.63], [-0.16, 7.69, 23.27], [7.18, 3.23, 2.61], [5.65, 1.21, 3.26], [4.87, 3.66, 3.89], [7.99, 1.63, 4.55], [7.21, 4.07, 5.2], [5.65, 2.04, 5.84], [7.2, 0.01, 6.48], [7.99, 2.45, 7.14], [4.86, 0.4, 7.77], [5.63, 2.85, 8.42], [7.19, 0.83, 9.06], [3.31, 3.29, 9.7], [4.81, 1.21, 10.35], [5.6, 3.64, 10.95], [7.13, 1.66, 11.66], [3.38, 4.1, 12.2], [4.66, 1.93, 12.94], [6.11, 4.03, 13.54], [6.91, 1.64, 14.29], [3.72, 3.63, 14.88], [4.53, 1.2, 15.53], [6.08, 3.25, 16.16], [6.84, 0.79, 16.8], [3.74, 2.83, 17.46], [4.5, 0.39, 18.11], [6.06, 2.42, 18.75], [6.84, -0.02, 19.4], [3.72, 2.02, 20.04], [6.84, 4.05, 20.68], [6.06, 1.61, 21.33], [4.5, 3.65, 21.98], [8.4, 1.2, 22.63], [6.87, 3.22, 23.27], [4.84, 7.7, 2.61], [3.31, 5.68, 3.25], [2.53, 8.13, 3.89], [5.65, 6.1, 4.55], [4.87, 8.55, 5.2], [3.31, 6.51, 5.84], [4.86, 4.48, 6.48], [5.65, 6.92, 7.12], [2.53, 4.88, 7.75], [3.31, 7.34, 8.39], [4.88, 5.32, 9.08], [0.96, 7.74, 9.72], [2.52, 5.74, 10.3], [3.34, 8.15, 10.98], [4.85, 6.14, 11.6], [1.0, 8.53, 12.19], [2.38, 6.43, 12.84], [3.66, 8.54, 13.65], [4.5, 6.07, 14.24], [1.3, 8.06, 14.84], [2.15, 5.69, 15.54], [3.71, 7.72, 16.17], [4.51, 5.27, 16.79], [1.36, 7.3, 17.46], [2.17, 4.87, 18.12], [3.72, 6.9, 18.76], [4.51, 4.46, 19.4], [1.37, 6.5, 20.04], [4.5, 8.53, 20.68], [3.72, 6.09, 21.34], [2.15, 8.12, 21.99], [6.06, 5.67, 22.63], [4.53, 7.69, 23.27], [-1.25, 4.12, 12.19]]}, "run_times": ["search for forms and paths on the learned potential PET-MAD, 25 runs (95 to 161 atoms): 2 to 2,626 s each on 8 vCPUs (AMD EPYC, Intel Xeon).", "search for forms and paths on the learned potential PET-MAD, 2 runs (159 to 161 atoms): 3,177 to 5,288 s each on 16 vCPUs (AMD EPYC, Intel Xeon).", "r²SCAN relaxations of forms, paths and saddles in the DFT code, 70 runs (159 to 161 atoms): 280 to 5,166 s each on 16 vCPUs (AMD EPYC, AMD EPYC 9755, Intel Xeon, Intel Xeon 6975P-C, Intel Xeon Platinum 8259CL).", "r²SCAN single point, with a search for lower electronic states, in the DFT code, 26 runs (159 to 161 atoms): 57 to 86 s each on one H100.", "PBEsol stresses of the perfect crystal, for its lattice, in the DFT code (2 atoms): 13 s on 16 vCPUs (AMD EPYC).", "PBEsol single point, with a search for lower electronic states, in the DFT code, 10 runs (159 to 161 atoms): 27 to 33 s each on one H100.", "RPBE stresses of the perfect crystal, for its lattice, in the DFT code (2 atoms): 13 s on 16 vCPUs (AMD EPYC).", "RPBE single point, with a search for lower electronic states, in the DFT code, 11 runs (159 to 161 atoms): 28 to 41 s each on one H100.", "PBEsol single point, with a search for lower electronic states, in the DFT code (160 atoms): 29 s on one H200.", "r²SCAN relaxations of forms, paths and saddles in the DFT code, 12 runs (95 to 97 atoms): 143 to 4,014 s each on 8 vCPUs (AMD EPYC, Intel Xeon).", "r²SCAN single point, with a search for lower electronic states, in the DFT code, 9 runs (95 to 97 atoms): 567 to 1,346 s each on 8 vCPUs (AMD EPYC, Intel Xeon).", "PBEsol single point, with a search for lower electronic states, in the DFT code, 6 runs (95 to 97 atoms): 238 to 523 s each on 8 vCPUs (AMD EPYC, AMD EPYC 9755).", "RPBE single point, with a search for lower electronic states, in the DFT code, 6 runs (95 to 97 atoms): 251 to 505 s each on 8 vCPUs (AMD EPYC, AMD EPYC 9755)."]}